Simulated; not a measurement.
{"material": "P-3m1 Nd₂O₃(0001) on F-43m GaAs(111)B", "family": "junctions of semiconductors and insulators", "design": {"substrate": "GaAs", "film": "Nd2O3", "fit": 1}, "method": "One abrupt interface between two stoichiometric slabs in vacuum, at 0 K, with the film strained to the substrate. Indices are on the axes of each space group's standard setting. Each crystal was relaxed beforehand in r²SCAN+rVV10 in VASP. The learned potential PET-MAD ranked its faces and endings, and with D3 chose the arrangement, and but for magnetic metals and some other magnets set the film's thinning and inner displacements and each slab's far face, which DFT holds as they are. r²SCAN+rVV10 in our DFT code (PAW, 480 eV, dipole correction) relaxed up to 6 Å on each side of the interface, and the same atoms of each slab alone, for up to three pairs of endings. The values are those of the pair with the highest work of separation less the cost of its two cuts, which is the potential's less what the bare slabs gain in DFT. Band edges are those of the unstrained bulk crystals in HSE06, plus any spin–orbit shift from r²SCAN in VASP, lined up by the atoms' potentials in each slab's middle, and followed to the interface along any field there.", "check_against_measurements": {"summary": "The valence offsets were compared with published measurements on 103 pairs, whatever face was measured, and the conduction offsets on 40, many of them derived from measured gaps. They were 0.91 and 0.93 eV off (root mean square). Half of the valence offsets were within 0.38 eV, but 19 missed by over 1 eV, and the worst by 3.9 eV. Sorted afterwards, those with a face that is said to be made neutral by a partly filled plane, or with a warning of a field, did no better than predicting no change, and those with a gap of over 6 eV were about 1.2 eV off. The work and the dipole are unchecked. About a fifth of the library was added after this comparison: most of its magnets, ordered alloys and semimetals, every crystal of over 24 atoms, and those with Pr, Nd or a noble gas.", "properties": {"valence offset": {"bar": "missed, with a mean error in a change of 0.92 eV, against a bar of 0.35 and 1.76 for predicting no change", "least_change_taken_as_resolved": "0.95 eV"}, "conduction offset": {"bar": "missed, with a mean error in a change of 0.70 eV, against a bar of 0.35 and 1.42 for predicting no change", "least_change_taken_as_resolved": "0.95 eV"}}}, "known_limit": "Our DFT code often warns that a k-mesh, which is shifted off Γ, lacks the crystal's symmetry. For 107 bulk crystals with that warning, the HSE06 gaps were within 0.1 eV of VASP's. Its effect on the slabs is untested.", "warnings": ["The 4f electrons of Nd are held in the core, as for a trivalent atom, by pslibrary's PAW files with an added f projector that was set by agreement with VASP.", "In real Nd₂O₃, 4f levels can lie inside this gap, which may then be narrower by half an eV or more, and neither code has them.", "Nothing tests how far the two crystals would react in time, or whether this interface could be grown. Other faces, endings or oxygen contents can give very different values."], "caution": "Some of these results are doubtful; see the notes after them.", "substrate": {"formula": "GaAs", "space_group": "F-43m", "lattice_lengths_A": [5.65, 5.65, 5.65], "face": "(111)B", "cells_in_the_ending": 4, "outer_planes_before_relaxing": "Ga, As₄ at 2.4 Å", "on_the_relaxed_bare_face": "each element's outermost atom lies at a depth of 0.0 Å for Ga and 1.0 Å for As", "hse06_gap_eV": 1.31, "r2scan_rvv10_gap_without_spin_orbit_coupling_eV": 1.02, "spin_orbit_coupling_included": true, "bare_ionisation_energy_eV": 4.86, "bare_electron_affinity_eV": 3.55}, "film": {"formula": "Nd2O3", "space_group": "P-3m1", "lattice_lengths_A": [3.841, 3.841, 5.984], "face": "(0001)", "cells_in_the_ending": 1, "outer_planes_before_relaxing": "O, Nd at 0.6 Å, O at 2.1 Å", "on_the_relaxed_bare_face": "each element's outermost atom lies at a depth of 0.0 Å for O and 0.9 Å for Nd", "note": "The lattice lengths are the unstrained crystal's, and the bare levels the strained film's.", "hse06_gap_eV": 5.27, "r2scan_rvv10_gap_without_spin_orbit_coupling_eV": 4.22, "spin_orbit_coupling_included": true, "bare_ionisation_energy_eV": 6.12, "bare_electron_affinity_eV": 0.85}, "fit": "4 cells of Nd₂O₃(0001) on 4 of GaAs(111)B, with [1-210] along [10-1], in 55.3 Å² and 136 atoms; the film is strained by +4.0% and +4.0% in the plane and −5.9% along its normal", "values": {"valence_offset_eV": -2.21, "conduction_offset_eV": 1.76, "work_of_separation_J_per_m2": 1.1, "shortest_distance_across_A": 1.81, "interface_dipole_eV": -0.95, "alignment": "straddling (type I), with the lower conduction edge in GaAs and the higher valence edge in GaAs"}, "standard_errors": {}, "definitions": {"valence_offset_eV": "The film's valence edge less the substrate's.", "conduction_offset_eV": "The film's conduction edge less the substrate's.", "work_of_separation_J_per_m2": "The energy to part the interface into two relaxed slabs, with the film still strained.", "shortest_distance_across_A": "The shortest distance between an atom of the substrate and one of the film.", "interface_dipole_eV": "How far joining raises the film's levels against the substrate's, from where a common vacuum level puts them."}, "search": ["the learned potential PET-MAD, with D3's dispersion, relaxed 32 placings of 2 pairs of endings, and has a work of separation of 1.11 J/m² for this one", "GaAs(111)B is made neutral by a partly filled outer plane, and ends, before relaxing and in 4 cells of its face, in Ga, As₄ at 2.4 Å", "Nd₂O₃ ends, before relaxing and in one cell of its face, in O, Nd at 0.6 Å, O at 2.1 Å", "the potential has no spin, and was given La in place of Nd"], "other_endings": ["in the same DFT with GaAs ending in As₃, Ga₄ at 0.8 Å, which ranks 0.26 J/m² behind: valence offset −1.01 eV, conduction offset +2.95 eV, dipole −0.75 eV and work of separation 0.97 J/m², with a bare ionisation energy of 5.85 eV for GaAs and O–Ga nearest across (its joined cell's furthest atom, of O, moved 1.66 Å; less sure, for states deep in a bare slab's gap and a rearranged joined cell)"], "bonding": "shortest distance across 1.81 Å (O–Ga, the film's atom first); contacts within 1.17 times their covalent radii and 0.7 Å of both atoms' shortest: O–Ga 1.8 per nm² at 1.81 Å, Nd–As 5.4 per nm² at 3.24–3.48 Å", "structure": {"cell_A": [[7.99, 0.0, 0.0], [-3.995, 6.919, 0.0], [0.0, 0.0, 57.6]], "symbols": "Ga Ga Ga As As As As Ga Ga Ga Ga As As As As Ga Ga Ga Ga As As As As Ga Ga Ga Ga As As As As Ga Ga Ga Ga As As As As Ga Ga Ga Ga As As As As Ga Ga Ga Ga As As As As Ga O Nd O Nd O O Nd O Nd O O Nd O Nd O O Nd O Nd O O Nd O Nd O O Nd O Nd O O Nd O Nd O O Nd O Nd O O Nd O Nd O O Nd O Nd O O Nd O Nd O O Nd O Nd O O Nd O Nd O O Nd O Nd O O Nd O Nd O O Nd O Nd O", "substrate_atoms": 56, "positions_from_the_learned_potential_A": [[2.15, 5.67, 6.73], [3.99, 2.48, 6.74], [-2.15, 5.67, 6.74], [-1.75, 3.31, 6.82], [-0.0, 0.29, 6.82], [1.74, 3.31, 6.82], [-0.0, 6.91, 6.88], [0.0, 0.0, 9.3], [-1.99, 3.45, 9.3], [0.0, 6.92, 9.38], [1.99, 3.45, 9.3], [0.0, 4.6, 10.17], [1.99, 1.16, 10.17], [4.0, 4.61, 10.16], [6.0, 1.15, 10.17], [2.0, 1.15, 12.6], [-0.0, 4.61, 12.6], [5.99, 1.15, 12.6], [3.99, 4.61, 12.6], [2.0, 5.77, 13.42], [3.99, 2.31, 13.42], [-2.0, 5.77, 13.42], [-0.0, 2.31, 13.42], [3.99, 2.31, 15.87], [2.0, 5.77, 15.87], [0.0, 2.31, 15.87], [-2.0, 5.77, 15.87], [0.0, 0.0, 16.68], [5.99, 3.46, 16.68], [3.99, 0.0, 16.68], [2.0, 3.46, 16.68], [5.99, 3.46, 19.13], [0.0, 0.0, 19.13], [2.0, 3.46, 19.13], [3.99, 0.0, 19.13], [2.0, 1.15, 19.94], [-0.0, 4.61, 19.94], [5.99, 1.15, 19.94], [3.99, 4.61, 19.94], [-0.0, 4.61, 22.39], [2.0, 1.15, 22.39], [3.99, 4.61, 22.39], [5.99, 1.15, 22.39], [4.0, 2.31, 23.16], [2.0, 5.77, 23.31], [-0.01, 2.31, 23.17], [-2.0, 5.76, 23.15], [1.99, 5.77, 25.86], [4.08, 2.37, 25.59], [-2.01, 5.65, 25.57], [-0.1, 2.36, 25.59], [5.98, 3.46, 26.64], [0.08, 0.04, 26.52], [1.99, 3.37, 26.55], [3.89, 0.04, 26.51], [1.99, 1.15, 27.6], [4.0, 6.9, 50.87], [4.0, 4.59, 50.29], [1.99, 5.75, 48.79], [3.99, 6.9, 47.34], [3.99, 4.6, 46.72], [3.99, 6.9, 44.89], [3.99, 4.59, 44.33], [2.0, 5.75, 42.96], [3.99, 6.9, 41.59], [3.99, 4.59, 41.03], [3.99, 6.9, 39.26], [3.99, 4.59, 38.71], [2.0, 5.75, 37.33], [3.99, 6.9, 35.96], [3.99, 4.59, 35.41], [3.97, 6.87, 33.61], [4.03, 4.62, 32.94], [1.99, 5.84, 31.46], [3.88, 6.88, 30.06], [3.98, 4.56, 29.71], [2.0, 3.44, 50.87], [2.0, 1.13, 50.29], [-0.01, 2.3, 48.79], [2.0, 3.44, 47.34], [1.99, 1.14, 46.72], [1.99, 3.44, 44.89], [1.99, 1.13, 44.33], [-0.0, 2.29, 42.96], [2.0, 3.44, 41.59], [1.99, 1.13, 41.03], [1.99, 3.44, 39.26], [1.99, 1.13, 38.71], [-0.0, 2.29, 37.33], [2.0, 3.44, 35.96], [1.99, 1.13, 35.41], [2.0, 3.49, 33.5], [1.99, 1.1, 32.94], [-0.0, 2.11, 31.49], [1.99, 3.51, 30.13], [2.0, 1.14, 29.42], [0.0, 6.9, 50.87], [0.0, 4.59, 50.29], [-2.0, 5.75, 48.79], [-0.0, 6.9, 47.34], [-0.0, 4.6, 46.72], [-0.0, 6.9, 44.89], [-0.0, 4.59, 44.33], [-2.0, 5.75, 42.96], [-0.0, 6.9, 41.59], [-0.0, 4.59, 41.03], [-0.0, 6.9, 39.26], [-0.0, 4.59, 38.71], [-2.0, 5.75, 37.33], [-0.0, 6.9, 35.96], [-0.0, 4.59, 35.41], [0.03, 6.87, 33.61], [-0.04, 4.63, 32.95], [-1.99, 5.87, 31.64], [0.1, 6.87, 30.06], [0.0, 4.56, 29.7], [5.99, 3.44, 50.87], [6.0, 1.13, 50.29], [3.99, 2.3, 48.79], [5.99, 3.44, 47.34], [5.99, 1.14, 46.72], [5.99, 3.44, 44.89], [5.99, 1.13, 44.33], [3.99, 2.29, 42.96], [5.99, 3.44, 41.59], [5.99, 1.13, 41.03], [5.99, 3.44, 39.26], [5.99, 1.13, 38.71], [3.99, 2.29, 37.33], [5.99, 3.44, 35.96], [5.99, 1.13, 35.41], [5.99, 3.45, 33.57], [5.99, 1.14, 32.97], [4.0, 2.12, 31.5], [5.98, 3.36, 29.91], [5.99, 1.1, 29.42]], "relaxed_positions_A": [[2.15, 5.67, 6.73], [3.99, 2.48, 6.74], [-2.15, 5.67, 6.74], [-1.75, 3.31, 6.82], [-0.0, 0.29, 6.82], [1.74, 3.31, 6.82], [-0.0, 6.91, 6.88], [0.0, 0.0, 9.3], [-1.99, 3.45, 9.3], [0.0, 6.92, 9.38], [1.99, 3.45, 9.3], [0.0, 4.6, 10.17], [1.99, 1.16, 10.17], [4.0, 4.61, 10.16], [6.0, 1.15, 10.17], [2.0, 1.15, 12.6], [0.0, 4.61, 12.6], [5.99, 1.15, 12.6], [3.99, 4.61, 12.6], [2.0, 5.77, 13.42], [3.99, 2.31, 13.42], [-2.0, 5.77, 13.42], [0.0, 2.31, 13.42], [3.99, 2.31, 15.87], [2.0, 5.77, 15.87], [0.0, 2.31, 15.87], [-2.0, 5.77, 15.87], [0.0, 0.0, 16.68], [5.99, 3.46, 16.68], [3.99, 0.0, 16.68], [2.0, 3.46, 16.68], [5.99, 3.46, 19.13], [0.0, 0.0, 19.13], [2.0, 3.46, 19.13], [3.99, 0.0, 19.13], [2.0, 1.15, 19.94], [0.0, 4.61, 19.94], [5.99, 1.15, 19.94], [3.99, 4.61, 19.94], [0.0, 4.61, 22.39], [2.0, 1.15, 22.39], [3.99, 4.61, 22.39], [5.99, 1.15, 22.39], [4.0, 2.31, 23.17], [1.99, 5.77, 23.35], [-0.01, 2.31, 23.16], [-2.0, 5.76, 23.14], [1.97, 5.83, 25.91], [4.09, 2.4, 25.59], [-2.01, 5.66, 25.55], [-0.11, 2.39, 25.58], [5.99, 3.49, 26.66], [0.11, 0.06, 26.48], [1.99, 3.4, 26.52], [3.85, 0.08, 26.5], [1.96, 1.23, 27.69], [3.98, 6.87, 50.61], [3.98, 4.56, 50.03], [1.97, 5.73, 48.53], [3.98, 6.87, 47.09], [3.97, 4.57, 46.47], [3.97, 6.87, 44.64], [3.97, 4.57, 44.08], [1.98, 5.72, 42.71], [3.98, 6.87, 41.34], [3.97, 4.57, 40.78], [3.97, 6.87, 39.01], [3.97, 4.57, 38.45], [1.98, 5.72, 37.08], [3.98, 6.87, 35.71], [3.97, 4.57, 35.15], [3.98, 6.85, 33.44], [4.1, 4.68, 32.72], [1.97, 6.03, 31.32], [3.8, 6.85, 29.94], [3.98, 4.47, 30.04], [1.98, 3.41, 50.61], [1.98, 1.1, 50.03], [-0.02, 2.27, 48.53], [1.98, 3.41, 47.09], [1.98, 1.11, 46.47], [1.98, 3.41, 44.64], [1.98, 1.11, 44.08], [-0.02, 2.26, 42.71], [1.98, 3.41, 41.34], [1.98, 1.11, 40.78], [1.98, 3.41, 39.01], [1.98, 1.11, 38.45], [-0.02, 2.26, 37.08], [1.98, 3.41, 35.71], [1.98, 1.11, 35.15], [1.98, 3.45, 32.84], [1.98, 1.0, 32.78], [-0.23, 1.89, 31.29], [1.97, 3.42, 30.32], [1.97, 1.14, 29.5], [-0.02, 6.87, 50.61], [-0.01, 4.56, 50.03], [-2.02, 5.73, 48.53], [-0.02, 6.87, 47.09], [-0.02, 4.57, 46.47], [-0.02, 6.87, 44.64], [-0.02, 4.57, 44.08], [-2.02, 5.72, 42.71], [-0.02, 6.87, 41.34], [-0.02, 4.57, 40.78], [-0.02, 6.87, 39.01], [-0.02, 4.57, 38.45], [-2.02, 5.72, 37.08], [-0.02, 6.87, 35.71], [-0.02, 4.57, 35.15], [-0.03, 6.85, 33.45], [-0.14, 4.68, 32.72], [-2.01, 5.88, 31.61], [0.14, 6.85, 29.94], [-0.03, 4.46, 30.02], [5.98, 3.41, 50.61], [5.98, 1.1, 50.03], [3.97, 2.27, 48.53], [5.97, 3.41, 47.09], [5.97, 1.11, 46.47], [5.97, 3.41, 44.64], [5.97, 1.11, 44.08], [3.98, 2.26, 42.71], [5.97, 3.41, 41.34], [5.97, 1.11, 40.78], [5.97, 3.41, 39.01], [5.97, 1.11, 38.45], [3.98, 2.26, 37.08], [5.97, 3.41, 35.71], [5.97, 1.11, 35.15], [5.97, 3.44, 33.34], [5.97, 1.09, 32.81], [4.17, 1.88, 31.29], [5.97, 3.16, 29.89], [5.97, 1.0, 29.09]], "largest_force_eV_per_A": 0.023}, "notes_on_the_results": {"warnings": ["Alone, the slab of GaAs has states deep in its gap, as a face that isn't fully reconstructed does. Its bare levels, the dipole and the work may therefore be far from a real surface's, and so may the line-up where the crystals hardly bond.", "In the slab of Nd₂O₃, the elements' potentials have shifted from the bulk's by amounts that differ by 0.29 eV, and their mean places its edges.", "The joined cell has rearranged, moving an atom of Ga in GaAs by 2.5 Å, and another search could end elsewhere.", "Alone, the slab of GaAs has rearranged, moving an atom of Ga by 2.6 Å. Its bare levels are that slab's, and the work is measured against it."]}, "run_times": ["structure search with the learned potential PET-MAD and D3 (136 atoms): 331 s on 16 vCPUs (AMD EPYC).", "r²SCAN+rVV10 potentials and edges of a bulk crystal in our DFT code, 2 runs (2 to 5 atoms): 8 to 9 s each on 16 vCPUs (AMD EPYC, Intel Xeon).", "HSE06 band edges of a bulk crystal in our DFT code (2 atoms): 11 s on 16 vCPUs (Intel Xeon).", "HSE06 band edges of a bulk crystal in our DFT code (5 atoms): 29 s on 16 vCPUs (AMD EPYC).", "r²SCAN+rVV10 relaxation of a slab in our DFT code, 5 runs (56 to 136 atoms): 34 to 1,168 s each on 16 vCPUs (AMD EPYC, Intel Xeon).", "r²SCAN+rVV10 single point of a slab in our DFT code, 5 runs (56 to 136 atoms): 59 to 353 s each on 16 vCPUs (AMD EPYC)."]}